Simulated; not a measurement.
{"material": "Pm-3m NbIr₃(100) on P4/nmm WO₃(001)", "family": "metals on semiconductors and insulators", "design": {"substrate": "WO3", "film": "NbIr3", "fit": 1}, "method": "One abrupt interface between two stoichiometric slabs in vacuum, at 0 K, with the film strained to the substrate. Indices are on the axes of each space group's standard setting. Each crystal was relaxed beforehand in r²SCAN+rVV10 in VASP. The learned potential PET-MAD ranked its faces and endings, and with D3 chose the arrangement, and but for magnetic metals and some other magnets set the film's thinning and inner displacements and each slab's far face, which DFT holds as they are. r²SCAN+rVV10 in our DFT code (PAW, 480 eV, dipole correction) relaxed up to 6 Å on each side of the interface, and the same atoms of each slab alone, for up to three pairs of endings. The values are those of the pair with the highest work of separation less the cost of its two cuts, which is the potential's less what the bare slabs gain in DFT. Band edges are those of the unstrained bulk crystals in HSE06, plus any spin–orbit shift from r²SCAN in VASP, lined up by the atoms' potentials in each slab's middle, and followed to the interface along any field there.", "check_against_measurements": {"summary": "The barriers were compared with published measurements on 249 pairs, whatever face was measured and with a pair's two barriers related by its measured gap, and were 0.45 eV off for electrons and 0.53 for holes (root mean square), with the largest misses on wide gaps. Their differences between two substrates under one metal beat predicting none, though for electrons only narrowly without the gaps of over 5 eV, but those between two metals on one substrate didn't: they were 0.44 eV off against 0.38, though 70% of those measured at 0.2 eV or more had the right sign. The works were compared with those of 62 pairs, mostly from liquid drops on ceramics or glass and then raised by 28% (the median by which the solid metals' calculated surface energies exceed their liquids' measured surface tensions), and were 0.76 J/m² too high on average, most of all on nitrides, SiC and diamond, and their differences were worse than predicting none (1.04 against 0.54 J/m²). The dipole is unchecked. Where two metals' barriers were calculated to differ by 0.65 eV or more, the measured difference was typically a third of that, so a ranking of metals is the calculation's, and may not hold in real contacts. The 25 electron barriers that were calculated at 0.6 eV or less, with 1.5 eV or more for holes, were 0.5 eV too low on average. About a fifth of the library was added after this comparison: most of its magnets, ordered alloys and semimetals, every crystal of over 24 atoms, and those with Pr, Nd or a noble gas. Eleven electron barriers with those metals, seven of them Cr's, were then 0.77 eV off, or 0.43 without Cr on BN, which was 2.2 eV too low. Three more were stopped unfinished.", "properties": {"electron barrier": {"bar": "missed, with an error in a change of substrate of 0.63 eV, against a bar of 0.40 and 1.31 for predicting no change", "least_change_taken_as_resolved": "0.65 eV"}, "hole barrier": {"bar": "missed, with an error in a change of substrate of 0.80 eV, against a bar of 0.40 and 1.71 for predicting no change", "least_change_taken_as_resolved": "0.8 eV"}}, "failed": {"a barrier's change between two metals on one substrate": "an error of 0.44 eV, against a bar of 0.40 and 0.38 for predicting no change", "work of separation": "an error in a change of 1.04 J/m², against a bar of 0.45 and 0.54 for predicting no change"}}, "known_limit": "Against measurements of liquid metals on crystals with a gap, this method's works of separation did worse than predicting no change. They are those of ideal, clean faces, and can be many times the measured ones, above all on diamond, SiC and nitrides.", "warnings": ["Nothing tests how far the two crystals would react in time, or whether this interface could be grown. Other faces, endings or oxygen contents can give very different values."], "caution": "Some of these results are doubtful; see the notes after them.", "substrate": {"formula": "WO3", "space_group": "P4/nmm", "lattice_lengths_A": [5.302, 5.302, 3.92], "face": "(001)", "cells_in_the_ending": 1, "outer_planes_before_relaxing": "O, WO₄ at 2.0 Å, W at 2.3 Å (the cut goes through a plane of O₂, and leaves it partly filled, with O)", "on_the_relaxed_bare_face": "each element's outermost atom lies at a depth of 0.0 Å for O and 1.7 Å for W", "hse06_gap_eV": 1.66, "r2scan_rvv10_gap_without_spin_orbit_coupling_eV": 0.94, "spin_orbit_coupling_included": true, "bare_ionisation_energy_eV": 8.54, "bare_electron_affinity_eV": 6.88}, "film": {"formula": "NbIr3", "space_group": "Pm-3m", "lattice_lengths_A": [3.888, 3.888, 3.888], "face": "(100)", "cells_in_the_ending": 1, "outer_planes_before_relaxing": "NbIr, Ir₂ at 1.9 Å", "on_the_relaxed_bare_face": "each element's outermost atom lies at a depth of 0.0 Å for Nb and 0.2 Å for Ir", "note": "The lattice lengths are the unstrained crystal's, and the bare levels the strained film's.", "bare_work_function_eV": 5.0}, "fit": "2 cells of NbIr₃(100) on 1 of WO₃(001), with [01-1] along [100], in 28.1 Å² and 72 atoms; the film is strained by −3.6% and −3.6% in the plane and +2.7% along its normal", "values": {"electron_barrier_eV": -0.96, "hole_barrier_eV": 2.63, "work_of_separation_J_per_m2": 1.97, "shortest_distance_across_A": 2.17, "interface_dipole_eV": -0.92}, "standard_errors": {"electron_barrier_eV": 0.96, "hole_barrier_eV": 0.96, "interface_dipole_eV": 0.96}, "definitions": {"electron_barrier_eV": "The substrate's conduction edge less the Fermi level.", "hole_barrier_eV": "The Fermi level less the substrate's valence edge.", "work_of_separation_J_per_m2": "The energy to part the interface into two relaxed slabs, with the film still strained.", "shortest_distance_across_A": "The shortest distance between an atom of the substrate and one of the film.", "interface_dipole_eV": "How far joining raises the film's levels against the substrate's, from where a common vacuum level puts them.", "standard_errors": "Rough allowances for tied endings, a field in a slab, charge in r²SCAN's bands or a semimetal's gap on the k-mesh. They aren't statistical, and leave out the method's own error."}, "search": ["the learned potential PET-MAD, with D3's dispersion, relaxed 32 placings of 2 pairs of endings, and has a work of separation of 1.95 J/m² for this one", "WO₃ ends, before relaxing and in one cell of its face, in O, WO₄ at 2.0 Å, W at 2.3 Å (the cut goes through a plane of O₂, and leaves it partly filled, with O)", "NbIr₃ ends, before relaxing and in one cell of its face, in NbIr, Ir₂ at 1.9 Å"], "other_endings": ["in the same DFT with NbIr₃ ending in Ir₂, NbIr at 1.9 Å, which ranks 1.00 J/m² behind: electron barrier −0.61 eV, hole barrier 2.28 eV, dipole −1.25 eV and work of separation 1.00 J/m², with a bare work function of 5.02 eV for NbIr₃ and Ir–O nearest across (its joined cell's furthest atom, of O, moved 0.21 Å; less sure, for charge in r²SCAN's own bands and a negative barrier)"], "bonding": "shortest distance across 2.17 Å (Nb–O, the film's atom first); contacts within 1.17 times their covalent radii and 0.7 Å of both atoms' shortest: Nb–O 14.2 per nm² at 2.17–2.33 Å, Ir–O 7.1 per nm² at 2.20 Å", "structure": {"cell_A": [[5.302, 0.0, 0.0], [0.0, 5.302, 0.0], [0.0, 0.0, 48.0]], "symbols": "O W O O O O W O O W O O O O W O O W O O O O W O O W O O O O W O O W O O O O W O O W O O O O W O Ir Ir Nb Ir Ir Ir Nb Ir Ir Ir Nb Ir Ir Ir Nb Ir Ir Ir Nb Ir Ir Ir Nb Ir", "substrate_atoms": 48, "positions_from_the_learned_potential_A": [[5.3, 2.65, 6.73], [0.01, 2.65, 8.41], [3.95, 1.3, 8.69], [1.35, 1.3, 8.69], [1.35, 4.01, 8.68], [3.94, 4.0, 8.68], [2.66, 0.0, 9.1], [5.3, 2.66, 10.74], [2.65, 5.3, 10.82], [0.0, 2.65, 12.49], [3.98, 1.33, 12.75], [1.33, 1.33, 12.75], [1.33, 3.98, 12.75], [3.98, 3.98, 12.75], [2.65, 0.0, 13.0], [0.0, 2.65, 14.66], [2.65, 0.0, 14.76], [0.0, 2.65, 16.41], [3.98, 1.33, 16.67], [1.33, 1.33, 16.67], [1.33, 3.98, 16.67], [3.98, 3.98, 16.67], [2.65, 0.0, 16.92], [0.0, 2.65, 18.58], [2.65, 0.0, 18.68], [0.0, 2.65, 20.33], [3.98, 1.33, 20.59], [1.33, 1.33, 20.59], [1.33, 3.98, 20.59], [3.98, 3.98, 20.59], [2.65, 0.0, 20.84], [0.0, 2.65, 22.5], [2.65, 0.0, 22.6], [0.0, 2.65, 24.25], [3.98, 1.33, 24.51], [1.33, 1.33, 24.51], [1.33, 3.98, 24.51], [3.98, 3.98, 24.51], [2.65, 0.0, 24.57], [5.3, 2.65, 26.55], [2.65, 0.0, 26.5], [5.3, 2.64, 28.29], [4.01, 1.34, 28.94], [1.34, 1.31, 28.37], [1.29, 3.95, 28.93], [3.96, 3.98, 28.37], [2.65, 5.3, 28.32], [2.64, 5.29, 30.37], [2.65, 2.64, 41.27], [0.0, 2.65, 41.27], [1.33, 3.97, 39.4], [1.32, 1.32, 39.36], [2.65, 2.65, 37.36], [5.3, 2.65, 37.36], [1.33, 3.98, 35.36], [1.31, 1.33, 35.38], [2.65, 2.64, 33.4], [5.3, 2.65, 33.33], [1.22, 3.87, 31.12], [1.32, 1.33, 31.5], [0.0, 5.3, 41.27], [2.65, 5.3, 41.27], [3.98, 1.32, 39.4], [3.98, 3.97, 39.36], [5.3, 5.3, 37.36], [2.65, 5.3, 37.36], [3.97, 1.31, 35.36], [3.99, 3.96, 35.38], [0.0, 5.3, 33.4], [2.65, 5.3, 33.41], [4.08, 1.41, 31.14], [3.98, 3.96, 31.5]], "relaxed_positions_A": [[5.3, 2.65, 6.73], [0.01, 2.65, 8.41], [3.95, 1.3, 8.69], [1.35, 1.3, 8.69], [1.35, 4.01, 8.68], [3.94, 4.0, 8.68], [2.66, 0.0, 9.1], [5.3, 2.66, 10.74], [2.65, 5.3, 10.82], [0.0, 2.65, 12.49], [3.98, 1.33, 12.75], [1.33, 1.33, 12.75], [1.33, 3.98, 12.75], [3.98, 3.98, 12.75], [2.65, 0.0, 13.0], [0.0, 2.65, 14.66], [2.65, 0.0, 14.76], [0.0, 2.65, 16.41], [3.98, 1.33, 16.67], [1.33, 1.33, 16.67], [1.33, 3.98, 16.67], [3.98, 3.98, 16.67], [2.65, 0.0, 16.92], [0.0, 2.65, 18.58], [2.65, 0.0, 18.68], [0.0, 2.65, 20.33], [3.98, 1.33, 20.59], [1.33, 1.33, 20.59], [1.33, 3.98, 20.59], [3.98, 3.98, 20.59], [2.65, 0.0, 20.84], [0.0, 2.65, 22.5], [2.65, 0.0, 22.6], [0.0, 2.65, 24.25], [3.98, 1.33, 24.51], [1.33, 1.33, 24.51], [1.33, 3.98, 24.51], [3.98, 3.98, 24.51], [2.65, 0.0, 24.58], [5.3, 2.65, 26.5], [2.65, -0.0, 26.51], [5.3, 2.65, 28.25], [4.0, 1.35, 28.87], [1.33, 1.32, 28.34], [1.3, 3.95, 28.87], [3.97, 3.98, 28.34], [2.65, 5.3, 28.32], [2.65, 5.3, 30.37], [2.65, 2.64, 41.31], [-0.0, 2.65, 41.31], [1.32, 3.97, 39.44], [1.32, 1.32, 39.4], [2.65, 2.65, 37.39], [5.3, 2.65, 37.4], [1.33, 3.97, 35.4], [1.32, 1.33, 35.39], [2.65, 2.65, 33.4], [5.3, 2.65, 33.34], [1.23, 3.88, 31.2], [1.32, 1.33, 31.5], [0.0, 5.3, 41.31], [2.65, 5.3, 41.31], [3.98, 1.32, 39.44], [3.98, 3.97, 39.4], [5.3, 5.3, 37.39], [2.65, 5.3, 37.4], [3.97, 1.32, 35.4], [3.98, 3.97, 35.39], [-0.0, 5.3, 33.4], [2.65, 5.3, 33.42], [4.07, 1.41, 31.2], [3.98, 3.96, 31.5]], "largest_force_eV_per_A": 0.07}, "notes_on_the_results": {"warnings": ["Alone, the slab of WO₃ carries a field, by which its bare levels were moved 0.13 eV.", "WO₃'s bare levels, and so the dipole, are those of its partly filled plane, and may be far from a real surface's. So may the line-up, where the crystals hardly bond.", "The Fermi level has reached r²SCAN's own conduction band, whose carriers hold it back, so the barriers are less sure. The edges are read just behind the relaxed atoms.", "A negative barrier's size isn't reliable, since the edges were corrected after the charge had settled, and the k-mesh misses the band's extremum. It means that there is little or no barrier, and that the other is about the gap."]}, "run_times": ["structure search with the learned potential PET-MAD and D3 (72 atoms): 158 s on 16 vCPUs (Intel Xeon).", "r²SCAN+rVV10 potentials and edges of a bulk crystal in our DFT code (8 atoms): 8 s on 16 vCPUs (Intel Xeon).", "HSE06 band edges of a bulk crystal in our DFT code (8 atoms): 5 s on 16 vCPUs (AMD EPYC).", "r²SCAN+rVV10 relaxation of a slab in our DFT code, 5 runs (24 to 72 atoms): 76 to 391 s each on 16 vCPUs (AMD EPYC, Intel Xeon).", "r²SCAN+rVV10 single point of a slab in our DFT code, 5 runs (24 to 72 atoms): 21 to 160 s each on 16 vCPUs (AMD EPYC, Intel Xeon)."]}